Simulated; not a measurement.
{"formula": "ScMn4Si2", "space_group": "Cmmm", "property": "magnetic ground state among collinear orders", "method": {"name": "r²SCAN", "program": "dft", "known_error": "On metals of V to Ni other than oxides and halides in our tests, it told rightly whether a magnet has a net moment or is an antiferromagnet in 82 of 96, made strong magnets' net moments 14% too large on average, and gave moments to 13 of 22 that have no magnetic order. Its competing phases and elements may have used any of our builds. Put on one zero, their energies agreed within 0.13 meV per atom in nine of ten, but about one magnetic run in fifty ended in another state."}, "notes": ["The moments are spins alone, and a site's is that within a sphere whose radius is about 0.4 of its atom's shortest bond.", "A label such as Mn1 counts that element's sites, in the structure's order.", "Plain r²SCAN's moments in the antiferromagnetic metals that we tested were about right where the measured ones are large, but 1 to 2 μB too high where those are about 2 μB or less. Plain r²SCAN also gives moments, small or large, to many metals that have no magnetic order.", "r²SCAN's large moments on Mn made several metals' volumes over 5% too large in our tests."], "caution": "Some of these results are doubtful; see the notes after them.", "structure": {"cell": {"a": 3.736, "b": 14.125, "c": 3.874}, "sites": [["Sc", "2a", 0, 0, 0], ["Mn", "4i", 0, 0.3156, 0], ["Mn", "4j", 0, 0.1868, 0.5], ["Si", "4j", 0, 0.4181, 0.5]], "relaxed_in": "r²SCAN", "starting_structure": "a guess, made by putting other elements into a structure that a learned potential had relaxed, and scaling its cell"}, "values": {"magnetic_order": "antiferromagnetic", "kind_of_order_is_decided_in_this_method": true, "net_moment_μB_per_formula_unit": 0.0, "site_moments_μB": {"Mn1": [3.31, -3.31], "Mn2": [2.56, -2.56]}, "list_of_orders": [{"order": "the ground state's order (spins opposed in none of the Mn2–Mn2 pairs at 2.58 Å, all of the Mn1–Mn2 pairs at 2.66 Å and 1/5 of the Mn1–Mn1 pairs at 5.32 Å)", "energy_meV_per_magnetic_atom": -35}, {"order": "spins opposed in all of the Mn2–Mn2 pairs at 2.58 Å, none of the Mn1–Mn2 pairs at 2.66 Å and none of the Mn1–Mn1 pairs at 5.32 Å", "energy_meV_per_magnetic_atom": -17.6}, {"order": "spins opposed in all of the Mn2–Mn2 pairs at 2.58 Å, half of the Mn1–Mn2 pairs at 2.66 Å and 4/5 of the Mn1–Mn1 pairs at 5.32 Å", "energy_meV_per_magnetic_atom": -10.1}, {"order": "spins opposed in none of the Mn2–Mn2 pairs at 2.58 Å, all of the Mn1–Mn2 pairs at 2.66 Å and none of the Mn1–Mn1 pairs at 5.32 Å", "energy_meV_per_magnetic_atom": 0}]}, "ground_state": {"method": "r²SCAN", "program": "dft", "energy_above_hull_meV_per_atom": 81}, "notes_on_the_results": {"notes": ["By their coarse meshes of k-points, the list's energies can be several meV off.", "Another structure of this formula, one built by analogy with a form of ScFe₄Si₂, in space group P4_2/mnm, lies 47 meV per atom below the crystal.", "Spins are parallel out to 2.63 Å, and opposed in all of the Mn1–Mn2 pairs at 2.66 Å and in all at 2.69 Å.", "This is the lowest state found from 36 collinear starts. The list's distances and energies, per Mn, are from rougher runs with fewer k-points, on the structure relaxed from parallel spins. With the two compared states relaxed and with the full k-points, this state lies 43 meV per Mn below the state that parallel spins led to. Some spins of a parallel start turned over by themselves, so there is no relaxed parallel state to compare with. The list leaves out further states, from −7.2 up."]}}